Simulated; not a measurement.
{"material": "F-43m AlSb(110) on Pmc2₁ ScAlN₂(110) [wurtzite (10-10)]", "family": "junctions of semiconductors and insulators", "design": {"substrate": "ScAlN2", "film": "AlSb", "fit": 1}, "method": "One abrupt interface between two stoichiometric slabs in vacuum, at 0 K, with the film strained to the substrate. Indices are on the axes of each space group's standard setting. Each crystal was relaxed beforehand in r²SCAN+rVV10 in VASP. The learned potential PET-MAD ranked its faces and endings, and with D3 chose the arrangement, and but for magnetic metals and some other magnets set the film's thinning and inner displacements and each slab's far face, which DFT holds as they are. r²SCAN+rVV10 in our DFT code (PAW, 480 eV, dipole correction) relaxed up to 6 Å on each side of the interface, and the same atoms of each slab alone, for up to three pairs of endings. The values are those of the pair with the highest work of separation less the cost of its two cuts, which is the potential's less what the bare slabs gain in DFT. Band edges are those of the unstrained bulk crystals in HSE06, plus any spin–orbit shift from r²SCAN in VASP, lined up by the atoms' potentials in each slab's middle, and followed to the interface along any field there.", "check_against_measurements": {"summary": "The valence offsets were compared with published measurements on 103 pairs, whatever face was measured, and the conduction offsets on 40, many of them derived from measured gaps. They were 0.91 and 0.93 eV off (root mean square). Half of the valence offsets were within 0.38 eV, but 19 missed by over 1 eV, and the worst by 3.9 eV. Sorted afterwards, those with a face that is said to be made neutral by a partly filled plane, or with a warning of a field, did no better than predicting no change, and those with a gap of over 6 eV were about 1.2 eV off. The work and the dipole are unchecked. About a fifth of the library was added after this comparison: most of its magnets, ordered alloys and semimetals, every crystal of over 24 atoms, and those with Pr, Nd or a noble gas.", "properties": {"valence offset": {"bar": "missed, with a mean error in a change of 0.92 eV, against a bar of 0.35 and 1.76 for predicting no change", "least_change_taken_as_resolved": "0.95 eV"}, "conduction offset": {"bar": "missed, with a mean error in a change of 0.70 eV, against a bar of 0.35 and 1.42 for predicting no change", "least_change_taken_as_resolved": "0.95 eV"}}}, "known_limit": "Our DFT code often warns that a k-mesh, which is shifted off Γ, lacks the crystal's symmetry. For 107 bulk crystals with that warning, the HSE06 gaps were within 0.1 eV of VASP's. Its effect on the slabs is untested.", "warnings": ["ScAlN₂ is a small ordered cell, which stands for a crystal whose mixed atoms are usually disordered. Its gap and band edges may differ from a random one's by a few tenths of an eV.", "Nothing tests how far the two crystals would react in time, or whether this interface could be grown. Other faces, endings or oxygen contents can give very different values."], "caution": "Some of these results are doubtful; see the notes after them.", "substrate": {"formula": "ScAlN2", "space_group": "Pmc2_1", "lattice_lengths_A": [3.322, 5.916, 4.934], "face": "(110)", "cells_in_the_ending": 1, "outer_planes_before_relaxing": "ScAlN₂, ScAlN₂ at 1.0 Å, ScAlN₂ at 3.0 Å", "on_the_relaxed_bare_face": "each element's outermost atom lies at a depth of 0.0 Å for Sc, 0.1 Å for N and 0.5 Å for Al", "hse06_gap_eV": 4.21, "r2scan_rvv10_gap_without_spin_orbit_coupling_eV": 3.37, "spin_orbit_coupling_included": false, "bare_ionisation_energy_eV": 5.17, "bare_electron_affinity_eV": 0.96}, "film": {"formula": "AlSb", "space_group": "F-43m", "lattice_lengths_A": [6.165, 6.165, 6.165], "face": "(110)", "cells_in_the_ending": 1, "outer_planes_before_relaxing": "AlSb, AlSb at 2.2 Å", "on_the_relaxed_bare_face": "each element's outermost atom lies at a depth of 0.0 Å for Sb and 0.8 Å for Al", "note": "The lattice lengths are the unstrained crystal's, and the bare levels the strained film's.", "hse06_gap_eV": 1.55, "r2scan_rvv10_gap_without_spin_orbit_coupling_eV": 1.45, "spin_orbit_coupling_included": true, "bare_ionisation_energy_eV": 4.91, "bare_electron_affinity_eV": 3.36}, "fit": "4 cells of AlSb(110) on 3 of ScAlN₂(110), with [1-10] along [1-11], in 100.4 Å² and 256 atoms; the film is strained by −2.0% and −4.7% in the plane and +2.4% along its normal", "values": {"valence_offset_eV": 2.43, "conduction_offset_eV": -0.22, "work_of_separation_J_per_m2": 1.36, "shortest_distance_across_A": 1.86, "interface_dipole_eV": 2.18, "alignment": "straddling (type I), with the lower conduction edge in AlSb and the higher valence edge in AlSb"}, "standard_errors": {}, "definitions": {"valence_offset_eV": "The film's valence edge less the substrate's.", "conduction_offset_eV": "The film's conduction edge less the substrate's.", "work_of_separation_J_per_m2": "The energy to part the interface into two relaxed slabs, with the film still strained.", "shortest_distance_across_A": "The shortest distance between an atom of the substrate and one of the film.", "interface_dipole_eV": "How far joining raises the film's levels against the substrate's, from where a common vacuum level puts them."}, "search": ["the learned potential PET-MAD, with D3's dispersion, relaxed 32 placings, and has a work of separation of 1.44 J/m² for this one", "ScAlN₂ ends, before relaxing and in one cell of its face, in ScAlN₂, ScAlN₂ at 1.0 Å, ScAlN₂ at 3.0 Å", "AlSb ends, before relaxing and in one cell of its face, in AlSb, AlSb at 2.2 Å", "ScAlN₂'s indices are on its ordered cell's axes, and its (110) is the (10-10) face of its parent wurtzite"], "other_endings": [], "bonding": "shortest distance across 1.86 Å (Al–N, the film's atom first); contacts within 1.17 times their covalent radii and 0.7 Å of both atoms' shortest: Al–N 4.0 per nm² at 1.86–1.90 Å, Sb–Al 2.0 per nm² at 2.63–2.75 Å, Sb–Sc 3.0 per nm² at 2.77–3.53 Å", "structure": {"cell_A": [[4.934, 6.784, 0.0], [-9.868, 6.784, 0.0], [0.0, 0.0, 57.6]], "symbols": "N Sc Al N N Al Sc N N Sc Al N N Al Sc N N Sc Al N N Al Sc N N Sc Al N N Al Sc N N Sc Al N N Al Sc N N Sc Al N N Al Sc N N Sc Al N N Al Sc N N Sc Al N N Al Sc N N Sc Al N N Al Sc N N Sc Al N N Al Sc N N Sc Al N N Al Sc N N Sc Al N N Al Sc N N Sc Al N N Al Sc N N Sc Al N N Al Sc N N Sc Al N N Al Sc N N Sc Al N N Al Sc N N Sc Al N N Al Sc N N Sc Al N N Al Sc N N Sc Al N N Al Sc N N Sc Al N N Al Sc N N Sc Al N N Al Sc N Al Sb Al Sb Al Sb Al Sb Al Sb Al Sb Al Sb Al Sb Al Sb Al Sb Al Sb Al Sb Al Sb Al Sb Al Sb Al Sb Al Sb Al Sb Al Sb Al Sb Al Sb Al Sb Al Sb Al Sb Al Sb Al Sb Al Sb Al Sb Al Sb Al Sb Al Sb Al Sb Al Sb Al Sb Al Sb Al Sb Al Sb Al Sb Al Sb Al Sb Al Sb Al Sb Al Sb Al Sb", "substrate_atoms": 168, "positions_from_the_learned_potential_A": [[-5.37, 4.73, 7.41], [-2.42, 11.46, 7.26], [-2.27, 8.01, 7.74], [-0.53, 7.91, 7.37], [-7.93, 6.41, 8.19], [-4.9, 13.14, 8.22], [-0.01, 9.66, 8.25], [-2.77, 9.68, 8.35], [-5.26, 6.38, 10.18], [-7.41, 6.29, 10.22], [-2.37, 9.66, 10.27], [-0.5, 9.54, 10.27], [-2.96, 8.08, 11.08], [-4.86, 7.99, 11.15], [-4.94, 4.52, 11.19], [-2.78, 11.26, 11.23], [-0.31, 8.01, 13.05], [-2.47, 7.97, 13.08], [-2.38, 11.28, 13.12], [-5.43, 4.39, 13.18], [-2.96, 9.74, 13.99], [-4.84, 9.63, 14.05], [-4.94, 6.16, 14.09], [-7.71, 6.12, 14.11], [-0.31, 9.64, 15.95], [-2.47, 9.59, 15.97], [-7.31, 6.12, 16.02], [-5.43, 6.02, 16.08], [-2.96, 11.36, 16.88], [-4.84, 11.26, 16.94], [-0.0, 7.78, 16.99], [-2.77, 7.74, 17.01], [-5.24, 4.48, 18.84], [-2.47, 11.22, 18.87], [-2.38, 7.75, 18.91], [-0.5, 7.64, 18.97], [-7.9, 6.2, 19.78], [-4.84, 12.88, 19.84], [-0.0, 9.41, 19.88], [-2.77, 9.37, 19.91], [-5.26, 6.15, 21.72], [-7.42, 6.13, 21.75], [-2.37, 9.38, 21.78], [-0.49, 9.31, 21.9], [-2.93, 7.81, 22.65], [-4.81, 7.73, 22.7], [-4.9, 4.36, 22.7], [-2.82, 11.03, 22.66], [-0.29, 7.62, 24.53], [-2.4, 7.56, 24.62], [-2.42, 11.16, 24.49], [-5.49, 4.46, 24.66], [-2.5, 9.46, 25.31], [-4.44, 9.38, 25.42], [-4.85, 6.01, 25.82], [-8.06, 5.83, 25.47], [-5.37, 11.51, 7.41], [2.52, 4.68, 7.26], [-7.2, 8.01, 7.74], [-5.46, 7.91, 7.37], [1.93, 6.41, 8.19], [0.04, 6.36, 8.22], [-4.94, 9.66, 8.25], [-7.7, 9.68, 8.35], [4.61, 6.38, 10.18], [2.46, 6.29, 10.22], [-7.3, 9.66, 10.27], [-5.43, 9.54, 10.27], [-7.9, 8.08, 11.08], [0.08, 1.21, 11.15], [-4.94, 11.3, 11.19], [2.16, 4.48, 11.23], [-5.24, 8.01, 13.05], [-7.4, 7.97, 13.08], [2.56, 4.5, 13.12], [-5.43, 11.18, 13.18], [1.97, 2.95, 13.99], [0.09, 2.85, 14.05], [-4.94, 12.94, 14.09], [2.16, 6.12, 14.11], [-5.24, 9.64, 15.95], [-7.4, 9.59, 15.97], [2.56, 6.12, 16.02], [-5.43, 12.8, 16.08], [1.97, 4.58, 16.88], [0.09, 4.47, 16.94], [-4.94, 7.78, 16.99], [-7.71, 7.74, 17.01], [-5.24, 11.26, 18.84], [2.46, 4.44, 18.87], [-7.31, 7.75, 18.91], [-5.43, 7.64, 18.97], [1.97, 6.2, 19.78], [0.09, 6.1, 19.84], [-4.94, 9.41, 19.88], [-7.71, 9.37, 19.91], [-5.26, 12.93, 21.76], [2.44, 6.07, 21.79], [-7.33, 9.35, 21.81], [-5.45, 9.26, 21.87], [-7.91, 7.86, 22.82], [0.06, 0.97, 22.78], [-4.95, 11.06, 22.7], [2.12, 4.15, 22.78], [-5.09, 7.73, 24.66], [-7.38, 7.72, 24.79], [2.6, 4.14, 24.62], [-5.38, 10.84, 24.71], [1.94, 2.76, 25.82], [0.06, 2.62, 25.6], [-5.36, 12.72, 25.63], [2.32, 5.87, 25.29], [-0.44, 4.73, 7.41], [-2.42, 4.68, 7.26], [2.67, 8.01, 7.74], [-0.53, 1.12, 7.37], [-3.0, 6.41, 8.19], [-4.9, 6.36, 8.22], [-0.01, 2.88, 8.25], [-2.77, 2.9, 8.35], [-0.33, 6.38, 10.18], [-2.48, 6.29, 10.22], [-2.37, 2.87, 10.27], [-0.5, 2.75, 10.27], [1.97, 8.08, 11.08], [0.08, 7.99, 11.15], [-0.01, 4.52, 11.19], [-2.78, 4.48, 11.23], [-0.31, 1.23, 13.05], [2.46, 7.97, 13.08], [-2.38, 4.5, 13.12], [-0.5, 4.39, 13.18], [-2.96, 2.95, 13.99], [0.09, 9.63, 14.05], [-0.0, 6.16, 14.09], [-2.77, 6.12, 14.11], [-0.31, 2.85, 15.95], [-2.47, 2.81, 15.97], [-2.38, 6.12, 16.02], [-0.5, 6.02, 16.08], [-2.96, 4.58, 16.88], [-4.84, 4.47, 16.94], [-0.0, 1.0, 16.99], [2.16, 7.74, 17.01], [-0.31, 4.48, 18.84], [-2.47, 4.44, 18.87], [2.56, 7.75, 18.91], [-0.5, 0.86, 18.97], [-2.96, 6.2, 19.78], [-4.84, 6.1, 19.84], [-0.0, 2.63, 19.88], [-2.77, 2.59, 19.91], [-0.29, 6.09, 21.72], [-2.43, 6.07, 21.73], [-2.38, 2.61, 21.8], [-0.5, 2.52, 21.88], [1.96, 7.87, 22.67], [0.09, 7.71, 22.65], [-0.04, 4.26, 22.8], [-2.76, 4.25, 22.87], [-0.42, 1.05, 24.68], [2.3, 7.86, 24.67], [-2.49, 4.24, 24.82], [-0.59, 4.15, 24.82], [-3.51, 2.83, 25.67], [-0.42, 9.44, 25.17], [0.27, 5.88, 25.64], [-2.77, 5.84, 25.91], [-3.79, 12.45, 49.49], [-6.45, 6.62, 50.34], [-5.46, 6.01, 47.94], [-0.47, 10.18, 47.76], [-4.18, 12.77, 45.56], [-6.61, 6.77, 45.62], [-5.44, 5.99, 43.37], [-0.47, 10.17, 43.37], [-4.2, 12.78, 41.14], [-6.64, 6.78, 41.14], [-5.44, 5.99, 38.91], [-0.47, 10.17, 38.91], [-4.2, 12.78, 36.67], [-6.64, 6.78, 36.67], [-5.44, 5.99, 34.44], [-0.47, 10.17, 34.44], [-4.35, 12.76, 32.11], [-6.79, 6.83, 32.37], [-5.41, 5.98, 30.35], [-0.41, 10.24, 29.69], [-3.01, 12.17, 27.25], [-6.27, 7.05, 28.15], [1.14, 9.06, 49.49], [-1.52, 3.23, 50.34], [-0.52, 2.62, 47.94], [4.46, 6.79, 47.76], [0.75, 9.38, 45.56], [-1.67, 3.38, 45.62], [-0.5, 2.6, 43.37], [4.47, 6.78, 43.37], [0.73, 9.38, 41.14], [-1.7, 3.39, 41.14], [-0.5, 2.6, 38.91], [4.47, 6.78, 38.91], [0.73, 9.38, 36.67], [-1.7, 3.39, 36.67], [-0.5, 2.6, 34.44], [4.47, 6.78, 34.44], [0.6, 9.43, 32.09], [-1.82, 3.42, 32.33], [-0.43, 2.41, 30.38], [4.56, 6.68, 29.73], [-3.53, 2.51, 27.49], [-1.14, 3.24, 28.03], [-6.26, 9.06, 49.49], [-3.99, 10.01, 50.34], [-2.99, 9.41, 47.94], [-2.94, 6.79, 47.76], [-6.65, 9.38, 45.56], [-4.14, 10.16, 45.62], [-2.97, 9.38, 43.37], [-2.93, 6.78, 43.37], [-6.67, 9.38, 41.14], [-4.17, 10.17, 41.14], [-2.97, 9.38, 38.91], [-2.93, 6.78, 38.91], [-6.67, 9.38, 36.67], [-4.17, 10.17, 36.67], [-2.97, 9.38, 34.44], [-2.93, 6.78, 34.44], [-6.59, 9.42, 32.2], [-4.08, 10.16, 32.2], [-2.94, 9.38, 29.9], [-2.94, 6.75, 30.0], [-7.22, 9.48, 27.57], [-4.6, 10.21, 27.96], [-1.32, 5.67, 49.49], [0.95, 6.62, 50.34], [1.94, 6.01, 47.94], [2.0, 3.4, 47.76], [-1.71, 5.98, 45.56], [0.79, 6.77, 45.62], [1.96, 5.99, 43.37], [2.0, 3.39, 43.37], [-1.74, 5.99, 41.14], [0.77, 6.78, 41.14], [1.96, 5.99, 38.91], [2.0, 3.39, 38.91], [-1.74, 5.99, 36.67], [0.77, 6.78, 36.67], [1.96, 5.99, 34.44], [2.0, 3.39, 34.44], [-1.67, 6.02, 32.21], [0.81, 6.84, 32.26], [2.0, 6.06, 30.03], [1.93, 3.45, 30.06], [-2.06, 5.72, 27.66], [0.34, 7.0, 28.23]], "relaxed_positions_A": [[-5.37, 4.73, 7.41], [-2.42, 11.46, 7.26], [-2.27, 8.01, 7.74], [-0.53, 7.91, 7.37], [-7.93, 6.41, 8.19], [-4.9, 13.14, 8.22], [-0.01, 9.66, 8.25], [-2.77, 9.68, 8.35], [-5.26, 6.38, 10.18], [-7.41, 6.29, 10.22], [-2.37, 9.66, 10.27], [-0.5, 9.54, 10.27], [-2.96, 8.08, 11.08], [-4.86, 7.99, 11.15], [-4.94, 4.52, 11.19], [-2.78, 11.26, 11.23], [-0.31, 8.01, 13.05], [-2.47, 7.97, 13.08], [-2.38, 11.28, 13.12], [-5.43, 4.39, 13.18], [-2.96, 9.74, 13.99], [-4.84, 9.63, 14.05], [-4.94, 6.16, 14.09], [-7.71, 6.12, 14.11], [-0.31, 9.64, 15.95], [-2.47, 9.59, 15.97], [-7.31, 6.12, 16.02], [-5.43, 6.02, 16.08], [-2.96, 11.36, 16.88], [-4.84, 11.26, 16.94], [-0.0, 7.78, 16.99], [-2.77, 7.74, 17.01], [-5.24, 4.48, 18.84], [-2.47, 11.22, 18.87], [-2.38, 7.75, 18.91], [-0.5, 7.64, 18.97], [-7.9, 6.2, 19.78], [-4.84, 12.88, 19.84], [-0.0, 9.41, 19.88], [-2.77, 9.37, 19.91], [-5.27, 6.14, 21.71], [-7.44, 6.12, 21.77], [-2.37, 9.38, 21.79], [-0.49, 9.32, 21.88], [-2.93, 7.8, 22.64], [-4.81, 7.72, 22.72], [-4.91, 4.36, 22.72], [-2.83, 11.03, 22.66], [-0.28, 7.63, 24.52], [-2.4, 7.56, 24.62], [-2.44, 11.17, 24.52], [-5.5, 4.47, 24.65], [-2.49, 9.46, 25.28], [-4.43, 9.36, 25.45], [-4.84, 6.0, 25.83], [-8.1, 5.83, 25.49], [-5.37, 11.51, 7.41], [2.52, 4.68, 7.26], [-7.2, 8.01, 7.74], [-5.46, 7.91, 7.37], [1.93, 6.41, 8.19], [0.04, 6.36, 8.22], [-4.94, 9.66, 8.25], [-7.7, 9.68, 8.35], [4.61, 6.38, 10.18], [2.46, 6.29, 10.22], [-7.3, 9.66, 10.27], [-5.43, 9.54, 10.27], [-7.9, 8.08, 11.08], [0.08, 1.21, 11.15], [-4.94, 11.3, 11.19], [2.16, 4.48, 11.23], [-5.24, 8.01, 13.05], [-7.4, 7.97, 13.08], [2.56, 4.5, 13.12], [-5.43, 11.18, 13.18], [1.97, 2.95, 13.99], [0.09, 2.85, 14.05], [-4.94, 12.94, 14.09], [2.16, 6.12, 14.11], [-5.24, 9.64, 15.95], [-7.4, 9.59, 15.97], [2.56, 6.12, 16.02], [-5.43, 12.8, 16.08], [1.97, 4.58, 16.88], [0.09, 4.47, 16.94], [-4.94, 7.78, 16.99], [-7.71, 7.74, 17.01], [-5.24, 11.26, 18.84], [2.46, 4.44, 18.87], [-7.31, 7.75, 18.91], [-5.43, 7.64, 18.97], [1.97, 6.2, 19.78], [0.09, 6.1, 19.84], [-4.94, 9.41, 19.88], [-7.71, 9.37, 19.91], [-5.26, 12.93, 21.76], [2.44, 6.07, 21.81], [-7.32, 9.33, 21.82], [-5.43, 9.25, 21.86], [-7.9, 7.85, 22.83], [0.06, 0.97, 22.8], [-4.96, 11.05, 22.71], [2.13, 4.13, 22.75], [-5.09, 7.72, 24.65], [-7.39, 7.7, 24.84], [2.6, 4.11, 24.61], [-5.38, 10.82, 24.7], [1.94, 2.76, 25.82], [0.05, 2.61, 25.63], [-5.39, 12.7, 25.63], [2.31, 5.86, 25.19], [-0.44, 4.73, 7.41], [-2.42, 4.68, 7.26], [2.67, 8.01, 7.74], [-0.53, 1.12, 7.37], [-3.0, 6.41, 8.19], [-4.9, 6.36, 8.22], [-0.01, 2.88, 8.25], [-2.77, 2.9, 8.35], [-0.33, 6.38, 10.18], [-2.48, 6.29, 10.22], [-2.37, 2.87, 10.27], [-0.5, 2.75, 10.27], [1.97, 8.08, 11.08], [0.08, 7.99, 11.15], [-0.01, 4.52, 11.19], [-2.78, 4.48, 11.23], [-0.31, 1.23, 13.05], [2.46, 7.97, 13.08], [-2.38, 4.5, 13.12], [-0.5, 4.39, 13.18], [-2.96, 2.95, 13.99], [0.09, 9.63, 14.05], [-0.0, 6.16, 14.09], [-2.77, 6.12, 14.11], [-0.31, 2.85, 15.95], [-2.47, 2.81, 15.97], [-2.38, 6.12, 16.02], [-0.5, 6.02, 16.08], [-2.96, 4.58, 16.88], [-4.84, 4.47, 16.94], [-0.0, 1.0, 16.99], [2.16, 7.74, 17.01], [-0.31, 4.48, 18.84], [-2.47, 4.44, 18.87], [2.56, 7.75, 18.91], [-0.5, 0.86, 18.97], [-2.96, 6.2, 19.78], [-4.84, 6.1, 19.84], [-0.0, 2.63, 19.88], [-2.77, 2.59, 19.91], [-0.29, 6.09, 21.72], [-2.43, 6.06, 21.74], [-2.37, 2.62, 21.81], [-0.5, 2.51, 21.87], [1.97, 7.88, 22.67], [0.1, 7.72, 22.65], [-0.04, 4.26, 22.8], [-2.77, 4.25, 22.85], [-0.44, 1.04, 24.68], [2.28, 7.87, 24.7], [-2.48, 4.24, 24.83], [-0.59, 4.12, 24.78], [-3.53, 2.84, 25.67], [-0.43, 9.45, 25.18], [0.28, 5.86, 25.61], [-2.75, 5.85, 25.89], [-3.75, 12.45, 49.48], [-6.42, 6.62, 50.34], [-5.42, 6.02, 47.93], [-0.44, 10.18, 47.75], [-4.15, 12.77, 45.55], [-6.57, 6.77, 45.62], [-5.4, 6.0, 43.36], [-0.43, 10.18, 43.36], [-4.17, 12.78, 41.13], [-6.6, 6.79, 41.13], [-5.4, 6.0, 38.9], [-0.43, 10.18, 38.9], [-4.17, 12.78, 36.67], [-6.6, 6.79, 36.67], [-5.4, 6.0, 34.44], [-0.43, 10.18, 34.44], [-4.31, 12.76, 32.09], [-6.76, 6.82, 32.36], [-5.39, 6.0, 30.34], [-0.37, 10.26, 29.65], [-3.08, 12.23, 27.31], [-6.24, 7.07, 28.12], [1.18, 9.06, 49.48], [-1.48, 3.23, 50.34], [-0.49, 2.62, 47.93], [4.5, 6.79, 47.75], [0.79, 9.38, 45.55], [-1.64, 3.38, 45.62], [-0.47, 2.6, 43.36], [4.5, 6.79, 43.36], [0.77, 9.39, 41.13], [-1.67, 3.39, 41.13], [-0.47, 2.6, 38.9], [4.5, 6.79, 38.9], [0.77, 9.39, 36.67], [-1.67, 3.39, 36.67], [-0.47, 2.6, 34.44], [4.5, 6.79, 34.44], [0.63, 9.43, 32.09], [-1.8, 3.41, 32.31], [-0.42, 2.4, 30.35], [4.61, 6.67, 29.67], [-3.56, 2.54, 27.52], [-1.14, 3.28, 28.01], [-6.22, 9.06, 49.48], [-3.95, 10.01, 50.34], [-2.96, 9.41, 47.93], [-2.9, 6.79, 47.75], [-6.61, 9.38, 45.55], [-4.1, 10.16, 45.62], [-2.93, 9.39, 43.36], [-2.9, 6.79, 43.36], [-6.63, 9.39, 41.13], [-4.13, 10.18, 41.13], [-2.93, 9.39, 38.9], [-2.9, 6.79, 38.9], [-6.63, 9.39, 36.67], [-4.13, 10.18, 36.67], [-2.93, 9.39, 34.44], [-2.9, 6.79, 34.44], [-6.55, 9.41, 32.21], [-4.03, 10.16, 32.17], [-2.9, 9.36, 29.89], [-2.91, 6.73, 29.99], [-7.25, 9.49, 27.58], [-4.62, 10.17, 27.95], [-1.29, 5.67, 49.48], [0.98, 6.62, 50.34], [1.98, 6.02, 47.93], [2.03, 3.4, 47.75], [-1.68, 5.99, 45.55], [0.83, 6.77, 45.62], [2.0, 6.0, 43.36], [2.04, 3.39, 43.36], [-1.7, 6.0, 41.13], [0.8, 6.79, 41.13], [2.0, 6.0, 38.9], [2.04, 3.39, 38.9], [-1.7, 6.0, 36.67], [0.8, 6.79, 36.67], [2.0, 6.0, 34.44], [2.04, 3.39, 34.44], [-1.63, 6.01, 32.21], [0.85, 6.84, 32.24], [2.04, 6.04, 30.03], [1.95, 3.42, 30.07], [-2.03, 5.77, 27.65], [0.43, 6.96, 28.15]], "largest_force_eV_per_A": 0.045}, "notes_on_the_results": {"warnings": ["The joined cell has rearranged, moving an atom of Al in AlSb by 1.3 Å, and another search could end elsewhere."]}, "run_times": ["structure search with the learned potential PET-MAD and D3 (256 atoms): 675 s on 16 vCPUs (AMD EPYC).", "r²SCAN+rVV10 potentials and edges of a bulk crystal in our DFT code, 2 runs (2 to 8 atoms): 4 to 8 s each on 16 vCPUs (AMD EPYC).", "HSE06 band edges of a bulk crystal in our DFT code, 2 runs (2 to 8 atoms): 5 to 15 s each on 16 vCPUs (AMD EPYC).", "r²SCAN+rVV10 relaxation of a slab in our DFT code, 3 runs (88 to 256 atoms): 88 to 1,304 s each on 16 vCPUs (AMD EPYC).", "r²SCAN+rVV10 single point of a slab in our DFT code, 3 runs (88 to 256 atoms): 52 to 488 s each on 16 vCPUs (AMD EPYC, Intel Xeon)."]}